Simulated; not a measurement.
{"formula": "FrSbS2", "space_group": "C2/c", "property": "effective masses", "method": {"name": "r²SCAN+rVV10 without spin–orbit coupling or phonons, as the bare bands' conductivity masses, averaged over each edge's carriers at 300 K", "program": "The DFT code and BoltzTraP2 26.3.1"}, "notes": ["A carrier's mass is the harmonic mean over directions.", "The distance to the next band is the least at one k-point, among the states within 0.1 eV of the edge.", "Spin–orbit coupling on its heavy atoms can change the masses markedly.", "Coordinates of k are in the reciprocal axes of the conventional cell.", "The remaining notes are on the crystal's structure and ground state.", "Nearly all the compounds of Fr from which the hull is built are copies of like elements' compounds, so a missing competing phase is likelier than usual.", "The gap in r²SCAN+rVV10 is typically 20 to 30% too narrow, by our tests."], "caution": "Some of these results are doubtful; see the notes after them.", "structure": {"cell": {"a": 9.201, "b": 10.708, "c": 6.815, "beta": 117.99}, "sites": [["Fr", "4e", 0, 0.1586, 0.25], ["Sb", "4e", 0, 0.5779, 0.25], ["S", "8f", 0.1907, 0.4402, 0.2024]], "relaxed_in": "r²SCAN+rVV10", "starting_structure": "a guess, made by putting other elements into another crystal's structure, with its cell estimated from like compounds, by learned potentials and a fit to DFT's volumes"}, "values": {"electron_mass_mₑ": 0.76, "electron_masses_by_direction_mₑ": {"along b": 0.48, "at 5° from a": 0.59, "at 5° from the normal to the ab plane": 5.8}, "electron_density_of_states_mass_mₑ": 1.2, "effective_density_of_conduction_states_at_300_K_per_cm3": 3.2e+19, "conduction_bottom_at": "zone-boundary point k = (0, 1, 0)", "distance_to_the_next_conduction_band_eV": 0.15, "hole_mass_mₑ": 3.3, "hole_masses_by_direction_mₑ": {"at 18° from c": 2.1, "along b": 3.6, "at 18° from the normal to the bc plane": 7.0}, "hole_density_of_states_mass_mₑ": 3.3, "effective_density_of_valence_states_at_300_K_per_cm3": 1.5e+20, "valence_top_at": "zone-boundary point k = (0, 1, 0)", "distance_to_the_next_valence_band_eV": 0.28}, "ground_state": {"method": "r²SCAN+rVV10", "program": "dft", "energy_above_hull_meV_per_atom": 31, "magnetic_order": "none"}, "notes_on_the_results": {"notes": ["The remaining notes are on the crystal's structure and ground state.", "The crystal lies 31 meV per atom above another structure of this formula, one built by analogy with a form of CsSbS₂, in space group P2_1/c."], "on_the_method": {"known_error": "We have no test on bands as narrow as its holes', whose masses depend strongly on the functional, and whose real carriers often hop as small polarons, while in our tests the electrons' masses of 12 semiconductors were 8% off HSE06's."}}, "run_times": {"this_property": ["r²SCAN+rVV10 single point with band energies, 5 runs (8 atoms, 36 k-points): from 12 s (bands at 54 k-points) to 53 s (bands at 320 k-points) on 16 vCPUs, summing to 2.2 min.", "r²SCAN+rVV10 single point with band energies (8 atoms, 36 k-points, bands at 50 k-points): 37 s on 4 vCPUs (Intel Xeon).", "BoltzTraP2, band interpolation and Boltzmann transport (8 atoms, 4 bands, 612 irreducible k-points): 30 s on 4 vCPUs (AMD EPYC).", "Together these used 39 vCPU-minutes."]}}